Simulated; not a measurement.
{"material": "I4/mmm WSi₂(110) on P-4m2 Si₃Ge(110) [diamond structure (100)]", "family": "metals on semiconductors and insulators", "design": {"substrate": "Si3Ge", "film": "WSi2", "fit": 1}, "method": "One abrupt interface between two stoichiometric slabs in vacuum, at 0 K, with the film strained to the substrate. Indices are on the axes of each space group's standard setting. Each crystal was relaxed beforehand in r²SCAN+rVV10 in VASP. The learned potential PET-MAD ranked its faces and endings, and with D3 chose the arrangement, and but for magnetic metals and some other magnets set the film's thinning and inner displacements and each slab's far face, which DFT holds as they are. r²SCAN+rVV10 in our DFT code (PAW, 480 eV, dipole correction) relaxed up to 6 Å on each side of the interface, and the same atoms of each slab alone, for up to three pairs of endings. The values are those of the pair with the highest work of separation less the cost of its two cuts, which is the potential's less what the bare slabs gain in DFT. Band edges are those of the unstrained bulk crystals in HSE06, plus any spin–orbit shift from r²SCAN in VASP, lined up by the atoms' potentials in each slab's middle, and followed to the interface along any field there.", "check_against_measurements": {"summary": "The barriers were compared with published measurements on 249 pairs, whatever face was measured and with a pair's two barriers related by its measured gap, and were 0.45 eV off for electrons and 0.53 for holes (root mean square), with the largest misses on wide gaps. Their differences between two substrates under one metal beat predicting none, though for electrons only narrowly without the gaps of over 5 eV, but those between two metals on one substrate didn't: they were 0.44 eV off against 0.38, though 70% of those measured at 0.2 eV or more had the right sign. The works were compared with those of 62 pairs, mostly from liquid drops on ceramics or glass and then raised by 28% (the median by which the solid metals' calculated surface energies exceed their liquids' measured surface tensions), and were 0.76 J/m² too high on average, most of all on nitrides, SiC and diamond, and their differences were worse than predicting none (1.04 against 0.54 J/m²). The dipole is unchecked. Where two metals' barriers were calculated to differ by 0.65 eV or more, the measured difference was typically a third of that, so a ranking of metals is the calculation's, and may not hold in real contacts. The 25 electron barriers that were calculated at 0.6 eV or less, with 1.5 eV or more for holes, were 0.5 eV too low on average. About a fifth of the library was added after this comparison: most of its magnets, ordered alloys and semimetals, every crystal of over 24 atoms, and those with Pr, Nd or a noble gas. Eleven electron barriers with those metals, seven of them Cr's, were then 0.77 eV off, or 0.43 without Cr on BN, which was 2.2 eV too low. Three more were stopped unfinished.", "properties": {"electron barrier": {"bar": "missed, with an error in a change of substrate of 0.63 eV, against a bar of 0.40 and 1.31 for predicting no change", "least_change_taken_as_resolved": "0.65 eV"}, "hole barrier": {"bar": "missed, with an error in a change of substrate of 0.80 eV, against a bar of 0.40 and 1.71 for predicting no change", "least_change_taken_as_resolved": "0.8 eV"}}, "failed": {"a barrier's change between two metals on one substrate": "an error of 0.44 eV, against a bar of 0.40 and 0.38 for predicting no change", "work of separation": "an error in a change of 1.04 J/m², against a bar of 0.45 and 0.54 for predicting no change"}}, "known_limit": "Against measurements of liquid metals on crystals with a gap, this method's works of separation did worse than predicting no change. They are those of ideal, clean faces, and can be many times the measured ones, above all on diamond, SiC and nitrides.", "warnings": ["Under this face, Si₃Ge's ordered cell has planes with unlike shares of Si and Ge, where a random alloy's are alike. So its bare levels and the values belong to this ordering and ending, and needn't be the alloy's.", "Si₃Ge is a small ordered cell, which stands for a crystal whose mixed atoms are usually disordered. Its gap and band edges may differ from a random one's by a few tenths of an eV.", "Nothing tests how far the two crystals would react in time, or whether this interface could be grown. Other faces, endings or oxygen contents can give very different values."], "caution": "Some of these results are doubtful; see the notes after them.", "substrate": {"formula": "Si3Ge", "space_group": "P-4m2", "lattice_lengths_A": [3.868, 3.868, 5.496], "face": "(110)", "cells_in_the_ending": 1, "outer_planes_before_relaxing": "Si, SiGe at 1.4 Å, Si₂ at 2.7 Å (the cut goes through a plane of Si₂, and leaves it partly filled, with Si)", "on_the_relaxed_bare_face": "each element's outermost atom lies at a depth of 0.0 Å for Si and 0.0 Å for Ge", "hse06_gap_eV": 0.82, "r2scan_rvv10_gap_without_spin_orbit_coupling_eV": 0.47, "spin_orbit_coupling_included": true, "bare_ionisation_energy_eV": 5.0, "bare_electron_affinity_eV": 4.18}, "film": {"formula": "WSi2", "space_group": "I4/mmm", "lattice_lengths_A": [3.204, 3.204, 7.795], "face": "(110)", "cells_in_the_ending": 1, "outer_planes_before_relaxing": "WSi₂, WSi₂ at 2.3 Å", "on_the_relaxed_bare_face": "each element's outermost atom lies at a depth of 0.0 Å for Si and 0.1 Å for W", "note": "The lattice lengths are the unstrained crystal's, and the bare levels the strained film's.", "bare_work_function_eV": 4.31}, "fit": "5 cells of WSi₂(110) on 3 of Si₃Ge(110), with [001] along [1-1-1], in 90.2 Å² and 210 atoms; the film is strained by +2.7% and −0.5% in the plane and +0.1% along its normal", "values": {"electron_barrier_eV": 0.4, "hole_barrier_eV": 0.43, "work_of_separation_J_per_m2": 2.66, "shortest_distance_across_A": 2.42, "interface_dipole_eV": -0.27}, "standard_errors": {}, "definitions": {"electron_barrier_eV": "The substrate's conduction edge less the Fermi level.", "hole_barrier_eV": "The Fermi level less the substrate's valence edge.", "work_of_separation_J_per_m2": "The energy to part the interface into two relaxed slabs, with the film still strained.", "shortest_distance_across_A": "The shortest distance between an atom of the substrate and one of the film.", "interface_dipole_eV": "How far joining raises the film's levels against the substrate's, from where a common vacuum level puts them."}, "search": ["the learned potential PET-MAD, with D3's dispersion, relaxed 32 placings, and has a work of separation of 2.58 J/m² for this one", "Si₃Ge ends, before relaxing and in one cell of its face, in Si, SiGe at 1.4 Å, Si₂ at 2.7 Å (the cut goes through a plane of Si₂, and leaves it partly filled, with Si)", "WSi₂ ends, before relaxing and in one cell of its face, in WSi₂, WSi₂ at 2.3 Å", "Si₃Ge's indices are on its ordered cell's axes, and its (110) is the (100) face of its parent diamond structure", "the far face of Si₃Ge, away from the interface, is capped with hydrogen, which the count of atoms includes"], "other_endings": [], "bonding": "shortest distance across 2.42 Å (Si–Ge, the film's atom first); contacts within 1.17 times their covalent radii and 0.7 Å of both atoms' shortest: Si–Ge 2.2 per nm² at 2.42 Å, W–Si 6.7 per nm² at 2.43–2.73 Å, Si–Si 4.4 per nm² at 2.48–2.49 Å, W–Ge 4.4 per nm² at 2.78–3.11 Å", "structure": {"cell_A": [[5.47, 5.496, 0.0], [-10.941, 5.496, 0.0], [0.0, 0.0, 51.2]], "symbols": "Si Ge Si Si Si Ge Si Si Si Ge Si Si Si Ge Si Si Si Ge Si Si Si Ge Si Si Si Ge Si Si Si Ge Si Si Si Ge Si Si H H H H Si Ge Si Si Si Ge Si Si Si Ge Si Si Si Ge Si Si Si Ge Si Si Si Ge Si Si Si Ge Si Si Si Ge Si Si Si Ge Si Si H H H H Si Ge Si Si Si Ge Si Si Si Ge Si Si Si Ge Si Si Si Ge Si Si Si Ge Si Si Si Ge Si Si Si Ge Si Si Si Ge Si Si H H H H W Si Si W Si Si W Si Si W Si Si W Si Si W Si Si W Si Si W Si Si W Si Si W Si Si W Si Si W Si Si W Si Si W Si Si W Si Si W Si Si W Si Si W Si Si W Si Si W Si Si W Si Si W Si Si W Si Si W Si Si W Si Si W Si Si W Si Si W Si Si W Si Si W Si Si", "substrate_atoms": 120, "positions_from_the_learned_potential_A": [[-1.43, 6.9, 7.59], [-5.54, 5.57, 8.95], [-2.69, 8.21, 9.01], [-4.12, 6.9, 10.32], [-6.82, 4.1, 10.32], [-2.74, 5.49, 11.68], [-5.46, 8.25, 11.7], [-1.37, 6.9, 13.06], [-4.1, 9.59, 13.07], [-5.47, 5.5, 14.43], [-2.74, 8.24, 14.43], [-4.1, 6.9, 15.8], [-6.84, 4.09, 15.8], [-2.74, 5.5, 17.16], [-5.47, 8.24, 17.16], [-1.37, 6.9, 18.53], [-4.1, 9.59, 18.53], [-5.47, 5.5, 19.9], [-2.74, 8.24, 19.9], [-4.1, 6.9, 21.27], [-6.84, 4.09, 21.27], [-2.74, 5.5, 22.63], [-5.47, 8.24, 22.63], [-1.37, 6.9, 24.0], [-4.1, 9.59, 24.0], [-5.47, 5.5, 25.37], [-2.74, 8.24, 25.37], [-4.14, 6.94, 26.71], [-6.75, 4.0, 26.74], [-2.75, 5.53, 28.02], [-5.56, 8.31, 28.0], [-1.5, 6.79, 29.61], [-4.09, 9.54, 29.31], [-5.28, 5.96, 30.76], [-3.17, 8.05, 30.84], [-6.6, 3.84, 31.26], [-2.29, 6.05, 6.72], [-0.57, 7.74, 6.71], [-4.7, 4.77, 7.97], [-3.51, 9.06, 8.1], [-6.9, 6.9, 7.59], [-0.07, 0.07, 8.95], [-8.16, 8.21, 9.01], [1.35, 1.4, 10.32], [-6.82, 9.6, 10.32], [-8.21, 5.49, 11.68], [0.01, 2.76, 11.7], [-6.84, 6.9, 13.06], [1.37, 4.09, 13.07], [0.0, 0.0, 14.43], [2.74, 2.75, 14.43], [1.37, 1.4, 15.8], [-6.84, 9.59, 15.8], [-8.21, 5.5, 17.16], [-0.0, 2.75, 17.16], [-6.84, 6.9, 18.53], [1.37, 4.09, 18.53], [0.0, 0.0, 19.9], [2.74, 2.75, 19.9], [1.37, 1.4, 21.27], [-6.84, 9.59, 21.27], [-8.21, 5.5, 22.63], [-0.0, 2.75, 22.63], [-6.84, 6.9, 24.0], [1.37, 4.09, 24.0], [0.0, 0.0, 25.37], [2.74, 2.75, 25.37], [-9.53, 6.86, 26.71], [4.01, 4.18, 26.74], [-8.13, 5.4, 28.0], [0.04, 2.73, 28.02], [-6.88, 6.92, 29.31], [1.26, 3.95, 29.6], [-10.47, 5.69, 30.76], [-8.39, 7.81, 30.84], [3.84, 4.35, 31.27], [-7.76, 6.05, 6.72], [-6.04, 7.74, 6.71], [-4.7, 10.26, 7.97], [1.96, 3.56, 8.1], [-1.43, 1.4, 7.59], [-0.07, 5.57, 8.95], [-2.69, 2.71, 9.01], [1.35, 6.9, 10.32], [-1.34, 4.1, 10.32], [2.73, 5.49, 11.68], [-5.46, 2.76, 11.7], [-1.37, 1.41, 13.06], [-4.1, 4.09, 13.07], [-0.0, 5.5, 14.43], [-2.74, 2.75, 14.43], [1.37, 6.9, 15.8], [-1.37, 4.09, 15.8], [2.74, 5.5, 17.16], [-5.47, 2.75, 17.16], [-1.37, 1.4, 18.53], [-4.1, 4.09, 18.53], [-0.0, 5.5, 19.9], [-2.74, 2.75, 19.9], [1.37, 6.9, 21.27], [-1.37, 4.09, 21.27], [2.74, 5.5, 22.63], [-5.47, 2.75, 22.63], [-1.37, 1.4, 24.0], [-4.1, 4.09, 24.0], [-0.0, 5.5, 25.37], [-2.74, 2.75, 25.37], [1.37, 6.9, 26.85], [-1.36, 4.09, 26.71], [2.72, 5.5, 28.31], [0.0, 8.22, 28.31], [-1.23, 1.51, 29.55], [-4.0, 4.21, 29.56], [1.37, 6.88, 31.32], [-2.29, 3.19, 30.88], [-0.43, 5.06, 30.89], [3.18, 6.05, 6.72], [-0.57, 2.25, 6.71], [0.78, 4.77, 7.97], [-3.51, 3.56, 8.1], [-7.37, 4.67, 44.34], [-5.52, 6.53, 44.49], [-3.75, 8.31, 44.48], [-4.64, 7.42, 42.14], [-2.81, 9.25, 42.22], [-6.46, 5.59, 42.21], [-7.37, 4.67, 39.94], [-5.54, 6.51, 39.94], [-3.73, 8.33, 39.94], [-4.64, 7.42, 37.67], [-2.81, 9.26, 37.69], [-6.47, 5.58, 37.69], [-7.39, 4.69, 35.42], [-5.54, 6.51, 35.4], [-3.73, 8.33, 35.4], [-9.06, 6.38, 33.08], [-2.8, 9.28, 33.12], [-6.47, 5.56, 33.13], [-2.99, 5.77, 44.34], [-1.14, 7.63, 44.49], [-4.84, 3.91, 44.48], [-5.73, 3.02, 42.14], [-3.9, 4.86, 42.22], [-2.08, 6.69, 42.21], [-3.0, 5.77, 39.94], [-1.16, 7.61, 39.94], [-4.83, 3.93, 39.94], [-5.75, 3.04, 37.7], [-3.9, 4.87, 37.7], [-2.1, 6.69, 37.71], [-3.0, 5.78, 35.45], [-1.17, 7.6, 35.46], [-4.82, 3.94, 35.47], [-4.58, 7.38, 33.09], [-3.88, 4.83, 33.2], [-2.06, 6.66, 33.18], [1.39, 6.87, 44.34], [-2.24, 3.24, 44.49], [-0.47, 5.01, 44.48], [-1.35, 4.12, 42.14], [0.47, 5.96, 42.22], [-3.18, 2.29, 42.21], [1.38, 6.87, 39.94], [-2.26, 3.22, 39.94], [-0.45, 5.03, 39.94], [-1.36, 4.13, 37.7], [0.48, 5.96, 37.73], [-3.18, 2.29, 37.73], [1.38, 6.87, 35.54], [-2.26, 3.22, 35.5], [-0.45, 5.03, 35.5], [-5.67, 2.96, 33.33], [0.45, 5.93, 33.34], [-3.15, 2.31, 33.35], [0.29, 2.47, 44.34], [2.14, 4.34, 44.49], [3.91, 6.11, 44.48], [3.02, 5.22, 42.14], [-0.62, 1.56, 42.22], [1.2, 3.39, 42.21], [0.29, 2.47, 39.94], [2.12, 4.31, 39.94], [3.93, 6.13, 39.94], [3.03, 5.21, 37.7], [-0.61, 1.56, 37.7], [1.2, 3.38, 37.71], [0.29, 2.48, 35.45], [2.11, 4.3, 35.46], [3.94, 6.14, 35.47], [-1.36, 4.12, 33.17], [-0.65, 1.59, 33.2], [1.17, 3.41, 33.18], [-6.27, 9.07, 44.34], [-9.89, 5.43, 44.49], [-8.13, 7.21, 44.48], [-9.01, 6.32, 42.14], [-7.19, 8.16, 42.22], [-5.37, 9.98, 42.21], [-6.28, 9.07, 39.94], [-9.92, 5.41, 39.94], [-8.11, 7.23, 39.94], [-9.01, 6.32, 37.67], [-7.18, 8.16, 37.69], [-5.37, 9.98, 37.69], [-6.26, 9.05, 35.42], [-9.92, 5.42, 35.4], [-8.1, 7.23, 35.4], [2.96, 5.29, 33.33], [-7.16, 8.17, 33.13], [-5.39, 9.97, 33.14]], "relaxed_positions_A": [[-1.43, 6.9, 7.59], [-5.54, 5.57, 8.95], [-2.69, 8.21, 9.01], [-4.12, 6.9, 10.32], [-6.82, 4.1, 10.32], [-2.74, 5.49, 11.68], [-5.46, 8.25, 11.7], [-1.37, 6.9, 13.06], [-4.1, 9.59, 13.07], [-5.47, 5.5, 14.43], [-2.74, 8.24, 14.43], [-4.1, 6.9, 15.8], [-6.84, 4.09, 15.8], [-2.74, 5.5, 17.16], [-5.47, 8.24, 17.16], [-1.37, 6.9, 18.53], [-4.1, 9.59, 18.53], [-5.47, 5.5, 19.9], [-2.74, 8.24, 19.9], [-4.1, 6.9, 21.27], [-6.84, 4.09, 21.27], [-2.74, 5.5, 22.63], [-5.47, 8.24, 22.63], [-1.37, 6.9, 24.0], [-4.1, 9.59, 24.0], [-5.47, 5.5, 25.37], [-2.74, 8.24, 25.37], [-4.13, 6.93, 26.71], [-6.75, 4.0, 26.73], [-2.76, 5.52, 28.04], [-5.56, 8.31, 27.98], [-1.5, 6.79, 29.62], [-4.1, 9.55, 29.3], [-5.29, 5.99, 30.76], [-3.17, 8.08, 30.84], [-6.61, 3.89, 31.33], [-2.29, 6.05, 6.72], [-0.57, 7.74, 6.71], [-4.7, 4.77, 7.97], [-3.51, 9.06, 8.1], [-6.9, 6.9, 7.59], [-0.07, 0.07, 8.95], [-8.16, 8.21, 9.01], [1.35, 1.4, 10.32], [-6.82, 9.6, 10.32], [-8.21, 5.49, 11.68], [0.01, 2.76, 11.7], [-6.84, 6.9, 13.06], [1.37, 4.09, 13.07], [0.0, 0.0, 14.43], [2.74, 2.75, 14.43], [1.37, 1.4, 15.8], [-6.84, 9.59, 15.8], [-8.21, 5.5, 17.16], [0.0, 2.75, 17.16], [-6.84, 6.9, 18.53], [1.37, 4.09, 18.53], [0.0, 0.0, 19.9], [2.74, 2.75, 19.9], [1.37, 1.4, 21.27], [-6.84, 9.59, 21.27], [-8.21, 5.5, 22.63], [0.0, 2.75, 22.63], [-6.84, 6.9, 24.0], [1.37, 4.09, 24.0], [0.0, 0.0, 25.37], [2.74, 2.75, 25.37], [-9.53, 6.86, 26.71], [4.02, 4.18, 26.73], [-8.13, 5.4, 27.99], [0.04, 2.72, 28.02], [-6.88, 6.92, 29.29], [1.26, 3.95, 29.61], [-10.45, 5.67, 30.76], [-8.36, 7.81, 30.84], [3.87, 4.34, 31.33], [-7.76, 6.05, 6.72], [-6.04, 7.74, 6.71], [-4.7, 10.26, 7.97], [1.96, 3.56, 8.1], [-1.43, 1.4, 7.59], [-0.07, 5.57, 8.95], [-2.69, 2.71, 9.01], [1.35, 6.9, 10.32], [-1.34, 4.1, 10.32], [2.73, 5.49, 11.68], [-5.46, 2.76, 11.7], [-1.37, 1.41, 13.06], [-4.1, 4.09, 13.07], [0.0, 5.5, 14.43], [-2.74, 2.75, 14.43], [1.37, 6.9, 15.8], [-1.37, 4.09, 15.8], [2.74, 5.5, 17.16], [-5.47, 2.75, 17.16], [-1.37, 1.4, 18.53], [-4.1, 4.09, 18.53], [0.0, 5.5, 19.9], [-2.74, 2.75, 19.9], [1.37, 6.9, 21.27], [-1.37, 4.09, 21.27], [2.74, 5.5, 22.63], [-5.47, 2.75, 22.63], [-1.37, 1.4, 24.0], [-4.1, 4.09, 24.0], [0.0, 5.5, 25.37], [-2.74, 2.75, 25.37], [1.37, 6.89, 26.86], [-1.37, 4.1, 26.72], [2.73, 5.49, 28.33], [-0.0, 8.23, 28.32], [-1.22, 1.51, 29.57], [-4.01, 4.23, 29.59], [1.44, 6.81, 31.33], [-2.28, 3.21, 30.89], [-0.45, 5.04, 30.89], [3.18, 6.05, 6.72], [-0.57, 2.25, 6.71], [0.78, 4.77, 7.97], [-3.51, 3.56, 8.1], [-7.37, 4.68, 44.4], [-5.52, 6.54, 44.55], [-3.75, 8.31, 44.55], [-4.64, 7.43, 42.21], [-2.81, 9.26, 42.28], [-6.46, 5.59, 42.28], [-7.37, 4.68, 40.01], [-5.54, 6.52, 40.01], [-3.73, 8.33, 40.01], [-4.64, 7.43, 37.71], [-2.81, 9.27, 37.74], [-6.48, 5.59, 37.74], [-7.39, 4.7, 35.43], [-5.53, 6.51, 35.44], [-3.72, 8.32, 35.44], [-9.05, 6.38, 33.07], [-2.8, 9.29, 33.16], [-6.48, 5.57, 33.16], [-2.99, 5.78, 44.4], [-1.14, 7.64, 44.55], [-4.85, 3.92, 44.55], [-5.73, 3.03, 42.21], [-3.91, 4.87, 42.28], [-2.08, 6.69, 42.28], [-3.0, 5.78, 40.01], [-1.16, 7.62, 40.01], [-4.83, 3.94, 40.01], [-5.74, 3.04, 37.73], [-3.9, 4.88, 37.76], [-2.1, 6.69, 37.76], [-3.0, 5.78, 35.48], [-1.18, 7.61, 35.5], [-4.81, 3.95, 35.51], [-4.59, 7.39, 33.07], [-3.87, 4.85, 33.22], [-2.08, 6.65, 33.2], [1.38, 6.88, 44.4], [-2.24, 3.24, 44.55], [-0.47, 5.01, 44.55], [-1.35, 4.13, 42.21], [0.47, 5.96, 42.28], [-3.18, 2.3, 42.28], [1.38, 6.88, 40.01], [-2.26, 3.22, 40.01], [-0.45, 5.04, 40.01], [-1.36, 4.13, 37.75], [0.47, 5.97, 37.78], [-3.19, 2.29, 37.78], [1.38, 6.88, 35.55], [-2.26, 3.22, 35.53], [-0.45, 5.04, 35.53], [-5.68, 2.98, 33.38], [0.43, 5.94, 33.36], [-3.16, 2.32, 33.35], [0.29, 2.48, 44.4], [2.14, 4.34, 44.55], [3.91, 6.11, 44.55], [3.02, 5.23, 42.21], [-0.62, 1.57, 42.28], [1.2, 3.4, 42.28], [0.28, 2.48, 40.01], [2.12, 4.32, 40.01], [3.93, 6.14, 40.01], [3.03, 5.22, 37.74], [-0.61, 1.57, 37.76], [1.19, 3.38, 37.76], [0.29, 2.48, 35.48], [2.1, 4.31, 35.51], [3.93, 6.15, 35.51], [-1.36, 4.13, 33.18], [-0.64, 1.61, 33.22], [1.15, 3.41, 33.21], [-6.27, 9.07, 44.4], [-9.89, 5.44, 44.55], [-8.13, 7.21, 44.55], [-9.01, 6.33, 42.21], [-7.19, 8.16, 42.28], [-5.37, 9.99, 42.28], [-6.28, 9.08, 40.01], [-9.92, 5.42, 40.01], [-8.11, 7.24, 40.01], [-9.01, 6.33, 37.71], [-7.18, 8.16, 37.74], [-5.37, 9.98, 37.74], [-6.25, 9.05, 35.43], [-9.93, 5.43, 35.44], [-8.12, 7.25, 35.44], [2.97, 5.28, 33.39], [-7.16, 8.17, 33.17], [-5.39, 9.98, 33.17]], "largest_force_eV_per_A": 0.032}, "notes_on_the_results": {"warnings": ["Alone, the slab of Si₃Ge has states deep in its gap, as a face that isn't fully reconstructed does. Its bare levels, the dipole and the work may therefore be far from a real surface's, and so may the line-up where the crystals hardly bond.", "The joined cell has rearranged, moving an atom of Ge in Si₃Ge by 2.0 Å, and another search could end elsewhere.", "Alone, the slab of Si₃Ge has rearranged, moving an atom of Ge by 2.2 Å. Its bare levels are that slab's, and the work is measured against it."]}, "run_times": ["structure search with the learned potential PET-MAD and D3 (210 atoms): 333 s on 16 vCPUs (Intel Xeon).", "r²SCAN+rVV10 potentials and edges of a bulk crystal in our DFT code (4 atoms): 4 s on 16 vCPUs (AMD EPYC).", "HSE06 band edges of a bulk crystal in our DFT code (4 atoms): 7 s on 16 vCPUs (AMD EPYC).", "r²SCAN+rVV10 relaxation of a slab in our DFT code, 3 runs (90 to 210 atoms): 64 to 407 s each on 16 vCPUs (AMD EPYC).", "r²SCAN+rVV10 single point of a slab in our DFT code (210 atoms): 330 s on 60 vCPUs (Intel Xeon).", "r²SCAN+rVV10 single point of a slab in our DFT code, 2 runs (90 to 120 atoms): 66 to 142 s each on 16 vCPUs (AMD EPYC)."]}